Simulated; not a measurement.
{"material": "P4₂/mnm MgTa₂O₆(101) on Cmcm DyCl₃(010)", "family": "junctions of semiconductors and insulators", "design": {"substrate": "DyCl3", "film": "MgTa2O6", "fit": 1}, "method": "One abrupt interface between two stoichiometric slabs in vacuum, at 0 K, with the film strained to the substrate. Indices are on the axes of each space group's standard setting. Each crystal was relaxed beforehand in r²SCAN+rVV10 in VASP. The learned potential PET-MAD ranked its faces and endings, and with D3 chose the arrangement, and but for magnetic metals and some other magnets set the film's thinning and inner displacements and each slab's far face, which DFT holds as they are. r²SCAN+rVV10 in our DFT code (PAW, 480 eV, dipole correction) relaxed up to 6 Å on each side of the interface, and the same atoms of each slab alone, for up to three pairs of endings. The values are those of the pair with the highest work of separation less the cost of its two cuts, which is the potential's less what the bare slabs gain in DFT. Band edges are those of the unstrained bulk crystals in HSE06, plus any spin–orbit shift from r²SCAN in VASP, lined up by the atoms' potentials in each slab's middle, and followed to the interface along any field there.", "check_against_measurements": {"summary": "The valence offsets were compared with published measurements on 103 pairs, whatever face was measured, and the conduction offsets on 40, many of them derived from measured gaps. They were 0.91 and 0.93 eV off (root mean square). Half of the valence offsets were within 0.38 eV, but 19 missed by over 1 eV, and the worst by 3.9 eV. Sorted afterwards, those with a face that is said to be made neutral by a partly filled plane, or with a warning of a field, did no better than predicting no change, and those with a gap of over 6 eV were about 1.2 eV off. The work and the dipole are unchecked. About a fifth of the library was added after this comparison: most of its magnets, ordered alloys and semimetals, every crystal of over 24 atoms, and those with Pr, Nd or a noble gas.", "properties": {"valence offset": {"bar": "missed, with a mean error in a change of 0.92 eV, against a bar of 0.35 and 1.76 for predicting no change", "least_change_taken_as_resolved": "0.95 eV"}, "conduction offset": {"bar": "missed, with a mean error in a change of 0.70 eV, against a bar of 0.35 and 1.42 for predicting no change", "least_change_taken_as_resolved": "0.95 eV"}}}, "known_limit": "Where our DFT code holds a lanthanide's 4f shell in the core, it uses pslibrary's PAW files with an added f projector. That projector was set by agreement with VASP, so a repeat in VASP isn't wholly independent.", "warnings": ["The 4f electrons of Dy are held in the core, as for a trivalent atom, by pslibrary's PAW files with an added f projector that was set by agreement with VASP.", "Nothing tests how far the two crystals would react in time, or whether this interface could be grown. Other faces, endings or oxygen contents can give very different values."], "caution": "Some of these results are doubtful; see the notes after them.", "substrate": {"formula": "DyCl3", "space_group": "Cmcm", "lattice_lengths_A": [3.777, 11.799, 8.463], "face": "(010)", "cells_in_the_ending": 1, "outer_planes_before_relaxing": "Cl, Cl₂ at 0.7 Å, Dy₂ at 1.9 Å", "on_the_relaxed_bare_face": "each element's outermost atom lies at a depth of 0.0 Å for Cl and 1.8 Å for Dy", "hse06_gap_eV": 4.78, "r2scan_rvv10_gap_without_spin_orbit_coupling_eV": 3.98, "spin_orbit_coupling_included": true, "bare_ionisation_energy_eV": 8.35, "bare_electron_affinity_eV": 3.57}, "film": {"formula": "MgTa2O6", "space_group": "P4_2/mnm", "lattice_lengths_A": [4.706, 4.706, 9.176], "face": "(101)", "cells_in_the_ending": 1, "outer_planes_before_relaxing": "MgO₂, Ta₂O₄ at 1.5 Å, Ta₂O₄ at 2.9 Å (the cut goes through a plane of Mg₂O₄, and leaves it partly filled, with MgO₂)", "on_the_relaxed_bare_face": "each element's outermost atom lies at a depth of 0.0 Å for O, 0.4 Å for Mg and 1.5 Å for Ta", "note": "The lattice lengths are the unstrained crystal's, and the bare levels the strained film's.", "hse06_gap_eV": 4.44, "r2scan_rvv10_gap_without_spin_orbit_coupling_eV": 3.41, "spin_orbit_coupling_included": true, "bare_ionisation_energy_eV": 7.82, "bare_electron_affinity_eV": 3.38}, "fit": "2 cells of MgTa₂O₆(101) on 3 of DyCl₃(010), with [010] along [10-1], in 95.9 Å² and 276 atoms; the film is strained by +0.4% and −1.5% in the plane and +0.8% along its normal", "values": {"valence_offset_eV": 0.93, "conduction_offset_eV": 0.59, "work_of_separation_J_per_m2": 0.26, "shortest_distance_across_A": 2.55, "interface_dipole_eV": 0.39, "alignment": "staggered (type II), with the lower conduction edge in DyCl₃ and the higher valence edge in MgTa₂O₆"}, "standard_errors": {}, "definitions": {"valence_offset_eV": "The film's valence edge less the substrate's.", "conduction_offset_eV": "The film's conduction edge less the substrate's.", "work_of_separation_J_per_m2": "The energy to part the interface into two relaxed slabs, with the film still strained.", "shortest_distance_across_A": "The shortest distance between an atom of the substrate and one of the film.", "interface_dipole_eV": "How far joining raises the film's levels against the substrate's, from where a common vacuum level puts them."}, "search": ["the learned potential PET-MAD, with D3's dispersion, relaxed 32 placings, and has a work of separation of 0.26 J/m² for this one", "DyCl₃ ends, before relaxing and in one cell of its face, in Cl, Cl₂ at 0.7 Å, Dy₂ at 1.9 Å", "MgTa₂O₆ ends, before relaxing and in one cell of its face, in MgO₂, Ta₂O₄ at 1.5 Å, Ta₂O₄ at 2.9 Å (the cut goes through a plane of Mg₂O₄, and leaves it partly filled, with MgO₂)", "the potential has no spin, and was given Y in place of Dy"], "other_endings": [], "bonding": "shortest distance across 2.55 Å (Mg–Cl, the film's atom first); contacts within 1.17 times their covalent radii and 0.7 Å of both atoms' shortest: Mg–Cl 2.1 per nm² at 2.55–2.80 Å", "structure": {"cell_A": [[3.777, 8.463, 0.0], [-11.331, 0.0, 0.0], [0.0, 0.0, 60.48]], "symbols": "Cl Cl Cl Dy Dy Cl Cl Cl Cl Cl Cl Dy Dy Cl Cl Cl Cl Cl Cl Dy Dy Cl Cl Cl Cl Cl Cl Dy Dy Cl Cl Cl Cl Cl Cl Dy Dy Cl Cl Cl Cl Cl Cl Dy Dy Cl Cl Cl Cl Cl Cl Dy Dy Cl Cl Cl Cl Cl Cl Dy Dy Cl Cl Cl Cl Cl Cl Dy Dy Cl Cl Cl Cl Cl Cl Dy Dy Cl Cl Cl Cl Cl Cl Dy Dy Cl Cl Cl Cl Cl Cl Dy Dy Cl Cl Cl O Mg O O O Ta Ta O O O O Ta Ta O O O O Mg Mg O O O O Ta Ta O O O O Ta Ta O O O O Mg Mg O O O O Ta Ta O O O O Ta Ta O O O O Mg Mg O O O O Ta Ta O O O O Ta Ta O O O O Mg Mg O O O O Ta Ta O O O O Ta Ta O O O Mg O O Mg O O O Ta Ta O O O O Ta Ta O O O O Mg Mg O O O O Ta Ta O O O O Ta Ta O O O O Mg Mg O O O O Ta Ta O O O O Ta Ta O O O O Mg Mg O O O O Ta Ta O O O O Ta Ta O O O O Mg Mg O O O O Ta Ta O O O O Ta Ta O O O Mg O", "substrate_atoms": 96, "positions_from_the_learned_potential_A": [[-5.67, 2.12, 7.9], [-3.78, 7.88, 8.63], [-3.78, 4.81, 8.63], [-7.55, 2.12, 9.75], [-5.67, 6.35, 9.97], [-5.66, 0.56, 11.06], [-5.66, 3.67, 11.06], [-3.78, 6.35, 11.81], [-7.55, 2.12, 13.82], [-5.67, 7.9, 14.55], [-5.67, 4.8, 14.55], [-5.67, 2.12, 15.68], [-7.55, 6.35, 15.84], [-7.55, 0.56, 16.96], [-7.55, 3.67, 16.96], [-5.67, 6.35, 17.69], [-5.67, 2.12, 19.72], [-3.78, 7.9, 20.45], [-3.78, 4.8, 20.45], [-7.55, 2.12, 21.58], [-5.67, 6.35, 21.74], [-5.67, 0.56, 22.86], [-5.67, 3.67, 22.86], [-3.78, 6.35, 23.59], [-7.52, 2.09, 25.59], [-5.66, 7.9, 26.3], [-5.62, 4.78, 26.32], [-5.68, 2.09, 27.49], [-7.56, 6.32, 27.53], [-7.57, 0.53, 28.79], [-7.59, 3.63, 28.71], [-5.76, 6.31, 29.44], [-1.89, 2.12, 7.9], [0.0, 7.88, 8.63], [-0.0, 4.81, 8.63], [-3.78, 2.12, 9.75], [-1.89, 6.35, 9.97], [-1.89, 0.56, 11.06], [-1.89, 3.67, 11.06], [-0.0, 6.35, 11.81], [-3.78, 2.12, 13.82], [-1.89, 7.9, 14.55], [-1.89, 4.8, 14.55], [-1.89, 2.12, 15.68], [-3.78, 6.35, 15.84], [-3.78, 0.56, 16.96], [-3.78, 3.67, 16.96], [-1.89, 6.35, 17.69], [-1.89, 2.12, 19.72], [-0.0, 7.9, 20.45], [-0.0, 4.8, 20.45], [-3.78, 2.12, 21.58], [-1.89, 6.35, 21.74], [-1.89, 0.56, 22.86], [-1.89, 3.67, 22.86], [-0.0, 6.35, 23.59], [-3.75, 2.12, 25.7], [-1.89, 7.89, 26.36], [-1.93, 4.78, 26.39], [-1.87, 2.13, 27.59], [-3.82, 6.37, 27.65], [-3.79, 0.58, 28.8], [-3.84, 3.69, 28.87], [-1.85, 6.23, 29.42], [-9.44, 2.12, 7.9], [-7.55, 7.88, 8.63], [-7.55, 4.81, 8.63], [-0.0, 2.12, 9.75], [1.89, 6.35, 9.97], [-9.44, 0.56, 11.06], [-9.44, 3.67, 11.06], [-7.55, 6.35, 11.81], [0.0, 2.12, 13.82], [1.89, 7.9, 14.55], [1.89, 4.8, 14.55], [-9.44, 2.12, 15.68], [0.0, 6.35, 15.84], [0.0, 0.56, 16.96], [-0.0, 3.67, 16.96], [1.89, 6.35, 17.69], [-9.44, 2.12, 19.72], [-7.55, 7.9, 20.45], [-7.55, 4.8, 20.45], [0.0, 2.12, 21.58], [1.89, 6.35, 21.74], [-9.44, 0.56, 22.86], [-9.44, 3.67, 22.86], [-7.55, 6.35, 23.59], [-0.06, 2.11, 25.63], [1.89, 7.92, 26.33], [1.9, 4.78, 26.22], [-9.45, 2.1, 27.4], [0.05, 6.31, 27.56], [0.04, 0.57, 28.78], [0.1, 3.68, 28.73], [1.94, 6.32, 29.36], [-1.69, 0.44, 52.58], [-7.86, 7.51, 52.19], [-6.86, 5.83, 52.41], [-8.58, 4.37, 51.0], [-4.0, 1.79, 51.22], [-0.77, 4.68, 51.04], [-6.48, 4.76, 50.96], [-4.62, 4.76, 50.98], [2.0, 7.08, 50.86], [-1.6, 1.23, 49.72], [-6.46, 2.99, 50.01], [-3.36, 5.65, 49.76], [2.27, 5.63, 49.62], [-7.06, 5.87, 49.55], [-2.2, 4.03, 49.68], [-9.03, 4.18, 48.3], [-4.23, 2.43, 48.37], [-5.8, 6.81, 48.24], [-2.12, 2.6, 48.25], [-4.56, 5.14, 48.2], [1.87, 6.89, 48.14], [-6.56, 3.58, 46.94], [-2.06, 0.99, 46.93], [2.97, 7.91, 46.86], [-4.58, 3.67, 46.86], [-2.62, 3.83, 46.67], [-7.17, 6.34, 46.68], [-9.04, 4.64, 45.63], [-4.49, 2.13, 45.62], [-1.41, 4.79, 45.44], [-7.08, 4.8, 45.45], [-5.1, 4.89, 45.36], [1.74, 7.49, 45.35], [-7.11, 3.3, 44.15], [-2.21, 1.59, 44.15], [-3.9, 5.91, 44.04], [1.76, 5.91, 44.04], [-2.58, 4.29, 43.93], [-7.48, 6.0, 43.93], [-4.59, 2.7, 42.72], [1.78, 4.33, 42.73], [-6.39, 7.03, 42.64], [-2.61, 2.79, 42.64], [-0.66, 2.95, 42.45], [-5.2, 5.46, 42.46], [-7.07, 3.76, 41.41], [-2.52, 1.24, 41.4], [2.44, 8.14, 41.22], [-5.12, 3.91, 41.23], [-3.13, 4.0, 41.14], [-7.62, 6.61, 41.13], [-5.14, 2.42, 39.93], [1.64, 4.94, 39.93], [-1.94, 5.03, 39.82], [-7.6, 5.03, 39.82], [-0.62, 3.4, 39.71], [-5.52, 5.11, 39.71], [-2.63, 1.82, 38.51], [-7.58, 3.45, 38.52], [-4.43, 6.14, 38.42], [1.24, 6.14, 38.42], [-8.13, 6.3, 38.23], [-3.23, 4.58, 38.24], [-5.1, 2.88, 37.19], [1.33, 4.6, 37.18], [-6.92, 7.26, 36.96], [-3.15, 3.03, 37.04], [-1.16, 3.14, 36.93], [-5.66, 5.73, 36.91], [-3.15, 1.53, 35.76], [-7.73, 4.02, 35.65], [1.96, 8.4, 35.65], [-5.66, 4.22, 35.62], [-8.08, 6.71, 35.48], [-3.56, 4.24, 35.53], [1.22, 5.05, 34.21], [-5.54, 2.66, 34.32], [-2.47, 5.21, 34.23], [-8.15, 5.25, 34.08], [-6.17, 5.39, 33.87], [-1.27, 3.64, 34.08], [-3.14, 1.82, 33.04], [-7.98, 3.72, 32.86], [-4.83, 6.58, 32.9], [-1.18, 2.27, 32.82], [2.62, 6.44, 32.65], [-3.73, 4.77, 32.78], [-5.72, 2.71, 31.41], [-3.78, 3.12, 31.58], [-1.8, 2.84, 31.19], [0.2, 4.68, 52.58], [-9.75, 3.28, 52.19], [-8.74, 1.6, 52.41], [-10.47, 0.14, 51.0], [-2.11, 6.02, 51.22], [-2.66, 0.45, 51.04], [-8.37, 0.53, 50.96], [-6.51, 0.53, 50.98], [0.11, 2.85, 50.86], [0.29, 5.46, 49.72], [-4.57, 7.22, 50.01], [-5.25, 1.41, 49.76], [0.38, 1.4, 49.62], [-8.95, 1.64, 49.55], [-0.31, 8.27, 49.68], [-7.14, 8.41, 48.3], [-2.34, 6.67, 48.37], [-7.69, 2.58, 48.24], [-0.23, 6.83, 48.25], [-6.45, 0.9, 48.2], [-0.02, 2.66, 48.14], [-4.67, 7.81, 46.94], [-0.17, 5.22, 46.93], [1.08, 3.67, 46.86], [-2.69, 7.91, 46.86], [-0.73, 8.06, 46.67], [-9.06, 2.11, 46.68], [-10.93, 0.41, 45.63], [-2.6, 6.36, 45.62], [-3.3, 0.56, 45.44], [-8.97, 0.56, 45.45], [-6.99, 0.65, 45.36], [-0.14, 3.26, 45.35], [-5.22, 7.53, 44.15], [-0.32, 5.82, 44.15], [-5.79, 1.68, 44.04], [-0.13, 1.68, 44.04], [-4.47, 0.05, 43.93], [-9.37, 1.76, 43.93], [-2.71, 6.93, 42.72], [-0.11, 0.1, 42.73], [-8.28, 2.79, 42.64], [-0.72, 7.03, 42.64], [1.23, 7.18, 42.45], [-7.09, 1.23, 42.46], [-5.18, 7.99, 41.41], [-0.64, 5.48, 41.4], [0.55, 3.91, 41.22], [-3.23, 8.15, 41.23], [-1.24, 8.24, 41.14], [-9.51, 2.38, 41.13], [-3.26, 6.65, 39.93], [-0.24, 0.71, 39.93], [-3.83, 0.8, 39.82], [-9.49, 0.8, 39.82], [1.27, 7.64, 39.71], [-7.41, 0.88, 39.71], [-0.74, 6.05, 38.51], [-5.69, 7.68, 38.52], [-6.32, 1.91, 38.42], [-0.64, 1.91, 38.42], [-10.02, 2.06, 38.23], [-5.12, 0.35, 38.24], [-3.22, 7.11, 37.19], [-0.56, 0.36, 37.18], [-8.81, 3.03, 36.96], [-1.27, 7.25, 37.04], [0.72, 7.36, 36.94], [-7.56, 1.49, 36.92], [-1.28, 5.78, 35.7], [-5.84, 8.26, 35.65], [0.07, 4.16, 35.62], [-3.77, 8.43, 35.63], [-9.98, 2.46, 35.47], [-5.47, 0.05, 35.59], [-0.71, 0.82, 34.16], [-3.64, 6.85, 34.35], [-4.38, 1.02, 34.29], [-10.05, 1.01, 34.07], [-8.08, 1.16, 33.83], [0.6, 7.89, 34.21], [-1.21, 6.0, 32.97], [-6.14, 7.93, 32.9], [-6.74, 2.32, 32.89], [0.72, 6.59, 32.89], [0.72, 2.18, 32.62], [-5.63, 0.52, 32.91], [-3.78, 7.18, 31.54], [-1.84, 7.45, 31.66], [0.15, 7.45, 31.41]], "relaxed_positions_A": [[-5.67, 2.12, 7.9], [-3.78, 7.88, 8.63], [-3.78, 4.81, 8.63], [-7.55, 2.12, 9.75], [-5.67, 6.35, 9.97], [-5.66, 0.56, 11.06], [-5.66, 3.67, 11.06], [-3.78, 6.35, 11.81], [-7.55, 2.12, 13.82], [-5.67, 7.9, 14.55], [-5.67, 4.8, 14.55], [-5.67, 2.12, 15.68], [-7.55, 6.35, 15.84], [-7.55, 0.56, 16.96], [-7.55, 3.67, 16.96], [-5.67, 6.35, 17.69], [-5.67, 2.12, 19.72], [-3.78, 7.9, 20.45], [-3.78, 4.8, 20.45], [-7.55, 2.12, 21.58], [-5.67, 6.35, 21.74], [-5.67, 0.56, 22.86], [-5.67, 3.67, 22.86], [-3.78, 6.35, 23.59], [-7.52, 2.09, 25.59], [-5.66, 7.9, 26.31], [-5.63, 4.77, 26.33], [-5.68, 2.09, 27.5], [-7.56, 6.32, 27.54], [-7.56, 0.53, 28.79], [-7.58, 3.63, 28.71], [-5.75, 6.3, 29.44], [-1.89, 2.12, 7.9], [0.0, 7.88, 8.63], [-0.0, 4.81, 8.63], [-3.78, 2.12, 9.75], [-1.89, 6.35, 9.97], [-1.89, 0.56, 11.06], [-1.89, 3.67, 11.06], [-0.0, 6.35, 11.81], [-3.78, 2.12, 13.82], [-1.89, 7.9, 14.55], [-1.89, 4.8, 14.55], [-1.89, 2.12, 15.68], [-3.78, 6.35, 15.84], [-3.78, 0.56, 16.96], [-3.78, 3.67, 16.96], [-1.89, 6.35, 17.69], [-1.89, 2.12, 19.72], [0.0, 7.9, 20.45], [0.0, 4.8, 20.45], [-3.78, 2.12, 21.58], [-1.89, 6.35, 21.74], [-1.89, 0.56, 22.86], [-1.89, 3.67, 22.86], [0.0, 6.35, 23.59], [-3.75, 2.12, 25.69], [-1.89, 7.89, 26.36], [-1.92, 4.77, 26.39], [-1.86, 2.12, 27.59], [-3.81, 6.37, 27.63], [-3.79, 0.57, 28.79], [-3.83, 3.69, 28.84], [-1.85, 6.23, 29.42], [-9.44, 2.12, 7.9], [-7.55, 7.88, 8.63], [-7.55, 4.81, 8.63], [-0.0, 2.12, 9.75], [1.89, 6.35, 9.97], [-9.44, 0.56, 11.06], [-9.44, 3.67, 11.06], [-7.55, 6.35, 11.81], [0.0, 2.12, 13.82], [1.89, 7.9, 14.55], [1.89, 4.8, 14.55], [-9.44, 2.12, 15.68], [0.0, 6.35, 15.84], [0.0, 0.56, 16.96], [0.0, 3.67, 16.96], [1.89, 6.35, 17.69], [-9.44, 2.12, 19.72], [-7.55, 7.9, 20.45], [-7.55, 4.8, 20.45], [0.0, 2.12, 21.58], [1.89, 6.35, 21.74], [-9.44, 0.56, 22.86], [-9.44, 3.67, 22.86], [-7.55, 6.35, 23.59], [-0.05, 2.11, 25.63], [1.89, 7.92, 26.34], [1.9, 4.78, 26.24], [-9.44, 2.1, 27.43], [0.05, 6.32, 27.57], [0.04, 0.56, 28.78], [0.09, 3.68, 28.73], [1.94, 6.31, 29.38], [-1.7, 0.45, 52.58], [-7.87, 7.52, 52.19], [-6.87, 5.84, 52.41], [-8.59, 4.38, 51.0], [-4.01, 1.8, 51.22], [-0.78, 4.69, 51.03], [-6.49, 4.77, 50.96], [-4.63, 4.77, 50.98], [1.99, 7.09, 50.86], [-1.61, 1.24, 49.72], [-6.47, 3.0, 50.01], [-3.37, 5.65, 49.76], [2.26, 5.64, 49.62], [-7.07, 5.88, 49.55], [-2.21, 4.04, 49.68], [-9.04, 4.19, 48.3], [-4.24, 2.44, 48.37], [-5.81, 6.82, 48.24], [-2.13, 2.61, 48.24], [-4.57, 5.14, 48.2], [1.85, 6.9, 48.13], [-6.57, 3.59, 46.94], [-2.07, 1.0, 46.93], [2.96, 7.91, 46.86], [-4.59, 3.68, 46.85], [-2.63, 3.84, 46.67], [-7.18, 6.35, 46.68], [-9.05, 4.65, 45.63], [-4.5, 2.13, 45.62], [-1.43, 4.8, 45.44], [-7.09, 4.8, 45.45], [-5.11, 4.89, 45.36], [1.73, 7.5, 45.35], [-7.12, 3.31, 44.15], [-2.22, 1.6, 44.15], [-3.91, 5.92, 44.04], [1.75, 5.92, 44.04], [-2.59, 4.29, 43.93], [-7.49, 6.0, 43.93], [-4.6, 2.7, 42.72], [1.77, 4.34, 42.73], [-6.41, 7.03, 42.64], [-2.62, 2.8, 42.63], [-0.67, 2.95, 42.45], [-5.21, 5.47, 42.46], [-7.08, 3.76, 41.41], [-2.53, 1.25, 41.4], [2.43, 8.15, 41.22], [-5.13, 3.92, 41.23], [-3.14, 4.01, 41.14], [-7.63, 6.62, 41.13], [-5.16, 2.43, 39.93], [1.63, 4.95, 39.93], [-1.95, 5.04, 39.82], [-7.61, 5.04, 39.82], [-0.63, 3.41, 39.71], [-5.53, 5.12, 39.71], [-2.64, 1.82, 38.5], [-7.59, 3.45, 38.51], [-4.44, 6.15, 38.42], [1.23, 6.15, 38.42], [-8.14, 6.3, 38.23], [-3.24, 4.59, 38.24], [-5.12, 2.88, 37.19], [1.32, 4.6, 37.18], [-6.93, 7.27, 36.96], [-3.16, 3.04, 37.04], [-1.17, 3.14, 36.92], [-5.67, 5.73, 36.91], [-3.16, 1.54, 35.76], [-7.73, 4.03, 35.66], [1.96, 8.39, 35.63], [-5.66, 4.22, 35.61], [-8.09, 6.71, 35.48], [-3.56, 4.24, 35.52], [1.21, 5.06, 34.2], [-5.55, 2.66, 34.3], [-2.47, 5.22, 34.22], [-8.14, 5.25, 34.08], [-6.17, 5.4, 33.88], [-1.28, 3.64, 34.06], [-3.14, 1.82, 33.03], [-7.96, 3.71, 32.88], [-4.83, 6.56, 32.88], [-1.17, 2.27, 32.8], [2.63, 6.45, 32.65], [-3.74, 4.78, 32.77], [-5.71, 2.71, 31.39], [-3.77, 3.12, 31.58], [-1.8, 2.83, 31.17], [0.19, 4.68, 52.58], [-9.76, 3.29, 52.19], [-8.76, 1.61, 52.41], [-10.48, 0.15, 51.0], [-2.12, 6.03, 51.22], [-2.67, 0.46, 51.03], [-8.38, 0.54, 50.96], [-6.52, 0.54, 50.98], [0.1, 2.86, 50.86], [0.28, 5.47, 49.72], [-4.58, 7.23, 50.01], [-5.26, 1.42, 49.76], [0.37, 1.41, 49.62], [-8.96, 1.65, 49.55], [-0.32, 8.27, 49.68], [-7.15, 8.42, 48.3], [-2.35, 6.67, 48.37], [-7.7, 2.58, 48.24], [-0.24, 6.84, 48.24], [-6.46, 0.91, 48.2], [-0.03, 2.67, 48.13], [-4.69, 7.82, 46.94], [-0.18, 5.23, 46.93], [1.07, 3.68, 46.86], [-2.7, 7.91, 46.85], [-0.74, 8.07, 46.67], [-9.07, 2.12, 46.68], [-10.94, 0.41, 45.63], [-2.61, 6.37, 45.62], [-3.31, 0.57, 45.44], [-8.98, 0.57, 45.45], [-7.0, 0.66, 45.36], [-0.15, 3.27, 45.35], [-5.23, 7.54, 44.15], [-0.33, 5.83, 44.15], [-5.8, 1.69, 44.04], [-0.14, 1.68, 44.04], [-4.48, 0.06, 43.93], [-9.38, 1.77, 43.93], [-2.72, 6.94, 42.72], [-0.12, 0.1, 42.73], [-8.29, 2.8, 42.64], [-0.73, 7.03, 42.63], [1.22, 7.19, 42.45], [-7.1, 1.24, 42.46], [-5.19, 8.0, 41.41], [-0.65, 5.48, 41.4], [0.54, 3.92, 41.22], [-3.24, 8.15, 41.23], [-1.25, 8.24, 41.14], [-9.52, 2.39, 41.13], [-3.27, 6.66, 39.93], [-0.26, 0.71, 39.93], [-3.84, 0.81, 39.82], [-9.5, 0.8, 39.82], [1.26, 7.64, 39.71], [-7.42, 0.89, 39.71], [-0.75, 6.06, 38.5], [-5.7, 7.69, 38.51], [-6.33, 1.92, 38.42], [-0.66, 1.92, 38.42], [-10.03, 2.07, 38.23], [-5.13, 0.36, 38.24], [-3.23, 7.12, 37.19], [-0.57, 0.37, 37.18], [-8.82, 3.04, 36.96], [-1.27, 7.26, 37.04], [0.72, 7.37, 36.93], [-7.56, 1.5, 36.91], [-1.29, 5.78, 35.7], [-5.84, 8.27, 35.66], [0.07, 4.15, 35.61], [-3.78, 8.43, 35.62], [-9.99, 2.47, 35.47], [-5.48, 0.05, 35.58], [-0.71, 0.82, 34.15], [-3.65, 6.85, 34.33], [-4.37, 1.03, 34.29], [-10.04, 1.01, 34.07], [-8.08, 1.16, 33.83], [0.59, 7.89, 34.2], [-1.21, 6.0, 32.95], [-6.13, 7.92, 32.92], [-6.73, 2.29, 32.87], [0.73, 6.58, 32.88], [0.74, 2.19, 32.62], [-5.63, 0.52, 32.91], [-3.78, 7.21, 31.54], [-1.84, 7.45, 31.66], [0.15, 7.46, 31.4]], "largest_force_eV_per_A": 0.038}, "notes_on_the_results": {"warnings": ["MgTa₂O₆'s bare levels, and so the dipole, are those of its partly filled plane, and may be far from a real surface's. So may the line-up, where the crystals hardly bond."]}, "run_times": ["structure search with the learned potential PET-MAD and D3 (276 atoms): 788 s on 16 vCPUs (AMD EPYC).", "r²SCAN+rVV10 potentials and edges of a bulk crystal in our DFT code, 2 runs (8 to 18 atoms): 7 s each on 16 vCPUs (AMD EPYC).", "HSE06 band edges of a bulk crystal in our DFT code (8 atoms): 21 s on 16 vCPUs (AMD EPYC).", "HSE06 band edges of a bulk crystal in our DFT code (18 atoms): 15 s on 16 vCPUs (Intel Xeon).", "r²SCAN+rVV10 relaxation of a slab in our DFT code, 3 runs (96 to 276 atoms): 36 to 922 s each on 16 vCPUs (AMD EPYC, Intel Xeon).", "r²SCAN+rVV10 single point of a slab in our DFT code (276 atoms): 262 s on 60 vCPUs (Intel Xeon).", "r²SCAN+rVV10 single point of a slab in our DFT code, 2 runs (96 to 180 atoms): 39 to 166 s each on 16 vCPUs (AMD EPYC, Intel Xeon)."]}